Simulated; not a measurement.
{"series": "Wet etching by two HF, with 3 further water molecules: Si–N(SiH₃)₂, with NH₂ or F on the centre", "what_changes": "the number of F groups on the centre", "about": "These values are gathered from the members' own records, and the series may have further members that aren't given here. A pair of members is compared in the methods that have both. The methods disagree on it if two put it in opposite orders, each by more than any stated margin, and it's otherwise too close to tell if one is within that margin. Signs are counted likewise. A percentage is null where the mean size is within the margin. Agreement between methods doesn't show that they're right.", "quantities": [{"quantity": "the free-energy barrier at 25 °C, in kJ/mol, as the largest rise from the separate reactants, their complex or an intermediate", "methods_and_checks": ["Each cluster is a free molecule, whose name gives the bond that breaks after a dash, or as atoms 1 and 2 of its SMILES, and one step's rate isn't a film's etch rate. The functionals' values are def2-TZVPD single points by PySCF 2.15.1, in SMD water unless another continuum is named, on B3LYP-D4's structures, which a learned potential proposed, and with B3LYP-D4's vibrations. Any CCSD(T) is Psi4 1.11's DLPNO, with MP2's correction to the basis limit and ωB97M-V's solvation. The separate reactants are the cluster alone, and the etchant with its waters, each at 1 mol/L but for water, which is pure. Every method's barrier is along the path whose top is the lowest found by ωB97M-V, though it may start from a minimum beside that path, and every method's highest free energy is on that same path, which needn't be the lowest by the other methods. These calculations missed their check against measurements. ωB97M-V's barriers are 13 kJ/mol (17%) off on average for molecules in water, and order 49 of 53 clearly different pairs rightly, but its differences are about as far off as the measured ones are large. Against films' etch rates it's 27 kJ/mol (30%) off for Si, Ge and their compounds, and 44 (54%) too low for metals' oxides. It orders only 24 of 35 clear pairs of films rightly, and wrongly makes nitride faster than silica in dilute HF, and Ge slower than Si in H₂O₂.", "The etchant's parts start together, and the cost of bringing them together from a dilute bath is left out."]}, {"quantity": "the path's highest free energy above the separate reactants at 25 °C, in kJ/mol", "methods_and_checks": ["Each cluster is a free molecule, whose name gives the bond that breaks after a dash, or as atoms 1 and 2 of its SMILES, and one step's rate isn't a film's etch rate. The functionals' values are def2-TZVPD single points by PySCF 2.15.1, in SMD water unless another continuum is named, on B3LYP-D4's structures, which a learned potential proposed, and with B3LYP-D4's vibrations. Any CCSD(T) is Psi4 1.11's DLPNO, with MP2's correction to the basis limit and ωB97M-V's solvation. The separate reactants are the cluster alone, and the etchant with its waters, each at 1 mol/L but for water, which is pure. Every method's barrier is along the path whose top is the lowest found by ωB97M-V, though it may start from a minimum beside that path, and every method's highest free energy is on that same path, which needn't be the lowest by the other methods. These calculations missed their check against measurements. ωB97M-V's barriers are 13 kJ/mol (17%) off on average for molecules in water, and order 49 of 53 clearly different pairs rightly, but its differences are about as far off as the measured ones are large. Against films' etch rates it's 27 kJ/mol (30%) off for Si, Ge and their compounds, and 44 (54%) too low for metals' oxides. It orders only 24 of 35 clear pairs of films rightly, and wrongly makes nitride faster than silica in dilute HF, and Ge slower than Si in H₂O₂.", "The etchant's parts start together, and the cost of bringing them together from a dilute bath is left out."], "members": [{"member": "Si(NH₂)₃–N(SiH₃)₂", "ωB97M-V": -4.2, "PBE0-D3(BJ)": 3.4, "r²SCAN-D4": -2.9, "LC-ωPBE-D3(BJ)": -4.4, "ωB97M-V in C-PCM": 5.3}, {"member": "Si(NH₂)F₂–N(SiH₃)₂", "ωB97M-V": 39.3, "PBE0-D3(BJ)": 38.3, "r²SCAN-D4": 32.9, "LC-ωPBE-D3(BJ)": 39.7, "ωB97M-V in C-PCM": 42.7}, {"member": "SiF₃–N(SiH₃)₂", "ωB97M-V": 39.4, "PBE0-D3(BJ)": 44.0, "r²SCAN-D4": 32.8, "LC-ωPBE-D3(BJ)": 42.6, "ωB97M-V in C-PCM": 51.4}], "agreement": {"margin": 4.0, "all methods": {"on_each_member's_sign": {"agree": 2, "disagree": 1}, "on_each_pair's_order": {"agree": 2, "disagree": 0, "too_close_to_tell": 1}}, "PBE0-D3(BJ) against ωB97M-V": {"on_each_member's_sign": {"agree": 2, "disagree": 0, "too_close_to_tell": 1}, "on_each_pair's_order": {"agree": 2, "disagree": 0, "too_close_to_tell": 1}, "mean_difference": 3.73, "mean_absolute_difference_as_percent_of_the_mean_size": 15.9, "mean_absolute_difference_in_changes_between_members_as_percent_of_their_mean_size": 19.7}, "r²SCAN-D4 against ωB97M-V": {"on_each_member's_sign": {"agree": 2, "disagree": 0, "too_close_to_tell": 1}, "on_each_pair's_order": {"agree": 2, "disagree": 0, "too_close_to_tell": 1}, "mean_difference": -3.9, "mean_absolute_difference_as_percent_of_the_mean_size": 17.2, "mean_absolute_difference_in_changes_between_members_as_percent_of_their_mean_size": 18.1}, "LC-ωPBE-D3(BJ) against ωB97M-V": {"on_each_member's_sign": {"agree": 3, "disagree": 0}, "on_each_pair's_order": {"agree": 2, "disagree": 0, "too_close_to_tell": 1}, "mean_difference": 1.13, "mean_absolute_difference_as_percent_of_the_mean_size": 4.6, "mean_absolute_difference_in_changes_between_members_as_percent_of_their_mean_size": 7.8}, "ωB97M-V in C-PCM against ωB97M-V": {"on_each_member's_sign": {"agree": 2, "disagree": 1}, "on_each_pair's_order": {"agree": 2, "disagree": 0, "too_close_to_tell": 1}, "mean_difference": 8.3, "mean_absolute_difference_as_percent_of_the_mean_size": 30.0, "mean_absolute_difference_in_changes_between_members_as_percent_of_their_mean_size": 19.7}}}]}